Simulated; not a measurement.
{"material": "Cmcm TiSi₂(001) on I4₁/amd TaBO₄(110)", "family": "metals on semiconductors and insulators", "design": {"substrate": "TaBO4", "film": "TiSi2 Cmcm", "fit": 1}, "method": "One abrupt interface between two stoichiometric slabs in vacuum, at 0 K, with the film strained to the substrate. Indices are on the axes of each space group's standard setting. Each crystal was relaxed beforehand in r²SCAN+rVV10 in VASP. The learned potential PET-MAD ranked its faces and endings, and with D3 chose the arrangement, and but for magnetic metals and some other magnets set the film's thinning and inner displacements and each slab's far face, which DFT holds as they are. r²SCAN+rVV10 in our DFT code (PAW, 480 eV, dipole correction) relaxed up to 6 Å on each side of the interface, and the same atoms of each slab alone, for up to three pairs of endings. The values are those of the pair with the highest work of separation less the cost of its two cuts, which is the potential's less what the bare slabs gain in DFT. Band edges are those of the unstrained bulk crystals in HSE06, plus any spin–orbit shift from r²SCAN in VASP, lined up by the atoms' potentials in each slab's middle, and followed to the interface along any field there.", "check_against_measurements": {"summary": "The barriers were compared with published measurements on 249 pairs, whatever face was measured and with a pair's two barriers related by its measured gap, and were 0.45 eV off for electrons and 0.53 for holes (root mean square), with the largest misses on wide gaps. Their differences between two substrates under one metal beat predicting none, though for electrons only narrowly without the gaps of over 5 eV, but those between two metals on one substrate didn't: they were 0.44 eV off against 0.38, though 70% of those measured at 0.2 eV or more had the right sign. The works were compared with those of 62 pairs, mostly from liquid drops on ceramics or glass and then raised by 28% (the median by which the solid metals' calculated surface energies exceed their liquids' measured surface tensions), and were 0.76 J/m² too high on average, most of all on nitrides, SiC and diamond, and their differences were worse than predicting none (1.04 against 0.54 J/m²). The dipole is unchecked. Where two metals' barriers were calculated to differ by 0.65 eV or more, the measured difference was typically a third of that, so a ranking of metals is the calculation's, and may not hold in real contacts. The 25 electron barriers that were calculated at 0.6 eV or less, with 1.5 eV or more for holes, were 0.5 eV too low on average. About a fifth of the library was added after this comparison: most of its magnets, ordered alloys and semimetals, every crystal of over 24 atoms, and those with Pr, Nd or a noble gas. Eleven electron barriers with those metals, seven of them Cr's, were then 0.77 eV off, or 0.43 without Cr on BN, which was 2.2 eV too low. Three more were stopped unfinished.", "properties": {"electron barrier": {"bar": "missed, with an error in a change of substrate of 0.63 eV, against a bar of 0.40 and 1.31 for predicting no change", "least_change_taken_as_resolved": "0.65 eV"}, "hole barrier": {"bar": "missed, with an error in a change of substrate of 0.80 eV, against a bar of 0.40 and 1.71 for predicting no change", "least_change_taken_as_resolved": "0.8 eV"}}, "failed": {"a barrier's change between two metals on one substrate": "an error of 0.44 eV, against a bar of 0.40 and 0.38 for predicting no change", "work of separation": "an error in a change of 1.04 J/m², against a bar of 0.45 and 0.54 for predicting no change"}}, "known_limit": "Against measurements of liquid metals on crystals with a gap, this method's works of separation did worse than predicting no change. They are those of ideal, clean faces, and can be many times the measured ones, above all on diamond, SiC and nitrides.", "warnings": ["Nothing tests how far the two crystals would react in time, or whether this interface could be grown. Other faces, endings or oxygen contents can give very different values."], "caution": "Some of these results are doubtful; see the notes after them.", "substrate": {"formula": "TaBO4", "space_group": "I4_1/amd", "lattice_lengths_A": [6.203, 6.203, 5.486], "face": "(110)", "cells_in_the_ending": 1, "outer_planes_before_relaxing": "O₂, TaB at 0.8 Å, O₂ at 1.6 Å, O₂ at 2.2 Å", "on_the_relaxed_bare_face": "each element's outermost atom lies at a depth of 0.0 Å for O, 0.9 Å for B and 1.3 Å for Ta", "hse06_gap_eV": 5.29, "r2scan_rvv10_gap_without_spin_orbit_coupling_eV": 4.11, "spin_orbit_coupling_included": true, "bare_ionisation_energy_eV": 9.66, "bare_electron_affinity_eV": 4.36}, "film": {"formula": "TiSi2", "space_group": "Cmcm", "lattice_lengths_A": [3.522, 13.501, 3.563], "face": "(001)", "cells_in_the_ending": 1, "outer_planes_before_relaxing": "TiSi₂, TiSi₂ at 1.8 Å", "on_the_relaxed_bare_face": "each element's outermost atom lies at a depth of 0.0 Å for Si and 0.2 Å for Ti", "note": "The lattice lengths are the unstrained crystal's, and the bare levels the strained film's.", "bare_work_function_eV": 4.6}, "fit": "4 cells of TiSi₂(001) on 4 of TaBO₄(110), with [310] along [1-10], in 96.3 Å² and 276 atoms; the film is strained by +2.4% and −1.2% in the plane and +0.0% along its normal", "values": {"electron_barrier_eV": 0.97, "hole_barrier_eV": 4.32, "work_of_separation_J_per_m2": 1.33, "shortest_distance_across_A": 1.75, "interface_dipole_eV": -0.74}, "standard_errors": {}, "definitions": {"electron_barrier_eV": "The substrate's conduction edge less the Fermi level.", "hole_barrier_eV": "The Fermi level less the substrate's valence edge.", "work_of_separation_J_per_m2": "The energy to part the interface into two relaxed slabs, with the film still strained.", "shortest_distance_across_A": "The shortest distance between an atom of the substrate and one of the film.", "interface_dipole_eV": "How far joining raises the film's levels against the substrate's, from where a common vacuum level puts them."}, "search": ["the learned potential PET-MAD, with D3's dispersion, relaxed 32 placings, and has a work of separation of 1.65 J/m² for this one", "TaBO₄ ends, before relaxing and in one cell of its face, in O₂, TaB at 0.8 Å, O₂ at 1.6 Å, O₂ at 2.2 Å", "TiSi₂ ends, before relaxing and in one cell of its face, in TiSi₂, TiSi₂ at 1.8 Å"], "other_endings": [], "bonding": "shortest distance across 1.75 Å (Si–O, the film's atom first); contacts within 1.17 times their covalent radii and 0.7 Å of both atoms' shortest: Si–O 4.2 per nm² at 1.75–1.77 Å, Ti–O 4.2 per nm² at 1.95–2.13 Å, Si–Ta 4.2 per nm² at 2.71–3.26 Å", "structure": {"cell_A": [[-7.438, 4.652, 0.0], [-5.818, -9.303, 0.0], [0.0, 0.0, 43.2]], "symbols": "O O Ta B O O O O Ta B O O O O Ta B O O O O Ta B O O O O Ta B O O O O Ta B O O O O Ta B O O O O Ta B O O O O Ta B O O O O Ta B O O O O Ta B O O O O Ta B O O O O Ta B O O O O Ta B O O O O Ta B O O O O Ta B O O O O Ta B O O O O Ta B O O O O Ta B O O O O Ta B O O O O Ta B O O O O Ta B O O O O Ta B O O O O Ta B O O O O Ta B O O O O Ta B O O O O Ta B O O O O Ta B O O O O Ta B O O O O Ta B O O O O Ta B O O O O Ta B O O Ti Si Si Ti Si Si Ti Si Si Ti Si Si Ti Si Si Ti Si Si Ti Si Si Ti Si Si Ti Si Si Ti Si Si Ti Si Si Ti Si Si Ti Si Si Ti Si Si Ti Si Si Ti Si Si Ti Si Si Ti Si Si Ti Si Si Ti Si Si Ti Si Si Ti Si Si Ti Si Si Ti Si Si Ti Si Si Ti Si Si Ti Si Si Ti Si Si", "substrate_atoms": 192, "positions_from_the_learned_potential_A": [[-4.19, -3.61, 6.86], [-9.05, -1.05, 6.85], [-5.5, -4.65, 7.85], [-9.21, -2.33, 7.59], [-5.28, -2.6, 8.48], [-7.98, -2.04, 8.49], [-6.89, -4.28, 9.19], [-6.37, -0.37, 9.2], [-6.63, -2.32, 9.94], [-8.08, -4.65, 9.98], [-8.23, -3.43, 10.75], [-5.02, -1.22, 10.75], [-7.61, -1.23, 11.36], [-5.65, -3.43, 11.36], [-9.21, -2.33, 12.15], [-5.5, -4.65, 12.15], [-8.94, -0.4, 12.93], [-4.32, -4.25, 12.93], [-5.45, -1.93, 13.55], [-7.8, -2.72, 13.55], [-8.08, -4.65, 14.34], [-6.63, -2.33, 14.34], [-6.78, -1.09, 15.12], [-6.47, -3.56, 15.12], [-3.88, -3.56, 15.75], [-9.37, -1.09, 15.75], [-5.5, -4.65, 16.53], [-9.21, -2.33, 16.53], [-5.22, -2.72, 17.32], [-8.04, -1.93, 17.32], [-6.91, -4.25, 17.94], [-6.35, -0.4, 17.94], [-6.63, -2.33, 18.72], [-8.08, -4.65, 18.72], [-8.24, -3.43, 19.53], [-5.01, -1.22, 19.52], [-7.59, -1.23, 20.17], [-5.66, -3.42, 20.13], [-9.2, -2.33, 20.93], [-5.51, -4.65, 20.91], [-8.94, -0.42, 21.73], [-4.33, -4.25, 21.68], [-5.39, -1.98, 22.34], [-7.78, -2.74, 22.39], [-8.04, -4.66, 23.14], [-6.55, -2.41, 23.14], [-6.64, -1.22, 23.97], [-6.42, -3.65, 23.92], [-6.45, 1.04, 6.86], [-3.88, -1.05, 6.85], [-7.76, 0.0, 7.85], [-4.04, -2.33, 7.59], [-7.55, 2.05, 8.48], [-2.81, -2.04, 8.49], [-9.16, 0.38, 9.19], [-1.19, -0.37, 9.2], [-1.45, -2.32, 9.94], [-2.91, -4.65, 9.98], [-3.06, -3.43, 10.75], [-7.29, 3.43, 10.75], [-2.43, -1.23, 11.36], [-7.91, 1.23, 11.36], [-4.04, -2.33, 12.15], [-7.76, -0.0, 12.15], [-3.76, -0.4, 12.93], [-6.58, 0.4, 12.93], [-7.72, 2.72, 13.55], [-2.63, -2.72, 13.55], [-2.91, -4.65, 14.34], [-8.89, 2.33, 14.34], [-1.61, -1.09, 15.12], [-8.74, 1.09, 15.12], [-6.15, 1.09, 15.75], [-4.2, -1.09, 15.75], [-7.76, -0.0, 16.53], [-4.04, -2.33, 16.53], [-7.48, 1.93, 17.32], [-2.87, -1.93, 17.32], [-9.17, 0.4, 17.94], [-1.18, -0.4, 17.94], [-8.89, 2.33, 18.72], [-2.91, -4.65, 18.72], [-3.06, -3.43, 19.51], [-7.27, 3.43, 19.53], [-2.42, -1.22, 20.15], [-7.92, 1.23, 20.17], [-4.03, -2.34, 20.88], [-7.77, -0.01, 20.95], [-3.75, -0.4, 21.73], [-6.61, 0.39, 21.77], [-7.69, 2.76, 22.35], [-2.63, -2.71, 22.34], [-2.93, -4.63, 23.07], [-1.45, -2.31, 23.09], [-1.66, -1.08, 23.91], [-8.66, 1.08, 23.81], [-7.1, -8.26, 6.86], [-6.14, 3.6, 6.85], [-2.59, 0.0, 7.85], [-6.3, 2.32, 7.59], [-8.19, -7.25, 8.48], [-5.07, 2.61, 8.49], [-3.98, 0.38, 9.19], [-9.28, -5.02, 9.2], [-9.54, -6.98, 9.94], [-5.17, 0.0, 9.98], [-5.32, 1.22, 10.75], [-7.93, -5.88, 10.75], [-10.52, -5.88, 11.36], [-2.74, 1.23, 11.36], [-6.31, 2.33, 12.15], [-2.59, 0.0, 12.15], [-11.84, -5.05, 12.93], [-1.41, 0.4, 12.93], [-8.36, -6.58, 13.55], [-4.89, 1.93, 13.55], [-5.17, 0.0, 14.34], [-3.72, 2.33, 14.34], [-9.69, -5.75, 15.12], [-3.56, 1.09, 15.12], [-6.79, -8.21, 15.75], [-6.46, 3.56, 15.75], [-2.59, 0.0, 16.53], [-6.31, 2.33, 16.53], [-8.13, -7.38, 17.32], [-5.13, 2.72, 17.32], [-4.0, 0.4, 17.94], [-9.26, -5.05, 17.94], [-3.72, 2.33, 18.72], [-5.17, 0.0, 18.72], [-5.33, 1.22, 19.54], [-7.93, -5.87, 19.52], [-10.49, -5.89, 20.2], [-2.76, 1.22, 20.14], [-6.3, 2.32, 20.92], [-2.59, 0.0, 20.92], [-11.8, -5.05, 21.77], [-1.45, 0.41, 21.73], [-8.38, -6.58, 22.37], [-4.95, 1.94, 22.46], [-5.16, -0.05, 23.07], [-3.71, 2.31, 23.16], [-9.65, -5.75, 23.98], [-3.51, 1.07, 23.95], [-9.36, -3.61, 6.86], [-6.79, -5.7, 6.85], [-10.67, -4.65, 7.85], [-6.95, -6.98, 7.59], [-10.46, -2.6, 8.48], [-5.72, -6.69, 8.49], [-12.07, -4.28, 9.19], [-4.1, -5.02, 9.2], [-4.36, -6.98, 9.94], [-5.82, -9.3, 9.98], [-5.97, -8.08, 10.75], [-10.19, -1.22, 10.75], [-5.34, -5.88, 11.36], [-10.82, -3.43, 11.36], [-6.95, -6.98, 12.15], [-10.67, -4.65, 12.15], [-6.67, -5.05, 12.93], [-9.49, -4.25, 12.93], [-10.63, -1.93, 13.55], [-5.54, -7.38, 13.55], [0.0, 0.0, 14.34], [-11.8, -2.33, 14.34], [-4.52, -5.75, 15.12], [-11.65, -3.56, 15.12], [-9.06, -3.56, 15.75], [-7.11, -5.75, 15.75], [-10.67, -4.65, 16.53], [-6.95, -6.98, 16.53], [-10.39, -2.72, 17.32], [-5.78, -6.58, 17.32], [-12.08, -4.25, 17.94], [-4.08, -5.05, 17.94], [-11.8, -2.33, 18.72], [0.0, 0.0, 18.72], [-5.98, -8.08, 19.52], [-10.19, -1.23, 19.53], [-5.36, -5.87, 20.13], [-10.81, -3.44, 20.18], [-6.98, -6.96, 20.89], [-10.63, -4.65, 20.96], [-6.68, -5.05, 21.71], [-9.48, -4.24, 21.77], [-10.63, -1.92, 22.36], [-5.58, -7.34, 22.28], [-5.82, -9.26, 23.04], [-4.43, -6.9, 23.08], [-4.62, -5.64, 23.78], [-11.78, -3.45, 23.9], [-6.17, 2.28, 36.13], [-7.13, -6.64, 36.35], [-10.19, -5.08, 36.19], [-8.16, -4.93, 34.47], [-6.99, 3.96, 34.42], [-4.17, 2.46, 34.49], [-6.14, 2.28, 32.65], [-7.38, -6.62, 32.68], [-10.17, -5.1, 32.67], [-8.18, -4.93, 30.92], [-6.98, 3.96, 30.92], [-4.16, 2.45, 30.92], [-6.12, 2.27, 29.21], [-7.33, -6.62, 29.12], [-10.14, -5.1, 29.15], [-8.13, -4.95, 27.39], [-6.98, 3.94, 27.54], [-4.1, 2.44, 27.36], [-6.21, 2.29, 25.88], [-7.12, -6.61, 25.45], [-10.18, -5.27, 25.56], [-12.39, -3.54, 36.13], [-7.53, -3.15, 36.35], [-10.6, -1.59, 36.19], [-8.56, -1.44, 34.47], [-5.77, -6.5, 34.42], [-10.39, -3.36, 34.49], [-12.37, -3.53, 32.65], [-7.79, -3.13, 32.68], [-10.57, -1.61, 32.67], [-8.58, -1.44, 30.92], [-5.77, -6.5, 30.92], [-10.38, -3.36, 30.92], [-12.39, -3.51, 29.19], [-7.74, -3.15, 29.15], [-10.56, -1.59, 29.15], [-8.53, -1.44, 27.48], [-5.74, -6.45, 27.31], [-10.42, -3.36, 27.5], [-12.35, -3.71, 25.75], [-8.96, -3.23, 25.51], [-9.86, -1.02, 25.43], [-5.36, -4.7, 36.13], [-7.94, 0.34, 36.35], [-3.56, -2.76, 36.19], [-8.97, 2.05, 34.47], [-6.18, -3.01, 34.42], [-3.36, -4.52, 34.49], [-5.33, -4.7, 32.65], [-8.19, 0.36, 32.68], [-3.54, -2.77, 32.67], [-8.99, 2.05, 30.92], [-6.17, -3.01, 30.92], [-3.35, -4.52, 30.92], [-5.34, -4.69, 29.16], [-8.25, 0.39, 29.19], [-3.56, -2.76, 29.15], [-9.02, 2.1, 27.42], [-6.3, -3.05, 27.27], [-3.44, -4.52, 27.34], [-5.41, -4.67, 25.34], [-8.1, 0.71, 25.42], [-3.63, -2.82, 25.6], [-5.77, -1.21, 36.13], [-0.9, -0.83, 36.35], [-3.97, 0.73, 36.19], [-1.94, 0.88, 34.47], [-6.58, 0.48, 34.42], [-3.76, -1.03, 34.49], [-5.74, -1.21, 32.65], [-1.16, -0.8, 32.68], [-3.94, 0.72, 32.67], [-1.96, 0.89, 30.92], [-6.58, 0.48, 30.92], [-3.76, -1.04, 30.92], [-5.75, -1.23, 29.16], [-1.2, -0.78, 29.18], [-3.93, 0.7, 29.13], [-1.91, 0.86, 27.35], [-6.69, 0.5, 27.49], [-3.76, -1.04, 27.32], [-5.87, -1.07, 25.77], [-0.93, -0.85, 25.48], [-4.11, 0.73, 25.57]], "relaxed_positions_A": [[-4.19, -3.61, 6.86], [-9.05, -1.05, 6.85], [-5.5, -4.65, 7.85], [-9.21, -2.33, 7.59], [-5.28, -2.6, 8.48], [-7.98, -2.04, 8.49], [-6.89, -4.28, 9.19], [-6.37, -0.37, 9.2], [-6.63, -2.32, 9.94], [-8.08, -4.65, 9.98], [-8.23, -3.43, 10.75], [-5.02, -1.22, 10.75], [-7.61, -1.23, 11.36], [-5.65, -3.43, 11.36], [-9.21, -2.33, 12.15], [-5.5, -4.65, 12.15], [-8.94, -0.4, 12.93], [-4.32, -4.25, 12.93], [-5.45, -1.93, 13.55], [-7.8, -2.72, 13.55], [-8.08, -4.65, 14.34], [-6.63, -2.33, 14.34], [-6.78, -1.09, 15.12], [-6.47, -3.56, 15.12], [-3.88, -3.56, 15.75], [-9.37, -1.09, 15.75], [-5.5, -4.65, 16.53], [-9.21, -2.33, 16.53], [-5.22, -2.72, 17.32], [-8.04, -1.93, 17.32], [-6.91, -4.25, 17.94], [-6.35, -0.4, 17.94], [-6.63, -2.33, 18.72], [-8.08, -4.65, 18.72], [-8.24, -3.43, 19.51], [-5.01, -1.22, 19.51], [-7.59, -1.23, 20.15], [-5.66, -3.41, 20.11], [-9.2, -2.34, 20.95], [-5.51, -4.64, 20.89], [-8.93, -0.43, 21.73], [-4.33, -4.23, 21.65], [-5.37, -1.98, 22.33], [-7.77, -2.73, 22.37], [-8.01, -4.64, 23.18], [-6.54, -2.41, 23.14], [-6.64, -1.2, 23.93], [-6.4, -3.65, 23.9], [-6.45, 1.04, 6.86], [-3.88, -1.05, 6.85], [-7.76, 0.0, 7.85], [-4.04, -2.33, 7.59], [-7.55, 2.05, 8.48], [-2.81, -2.04, 8.49], [-9.16, 0.38, 9.19], [-1.19, -0.37, 9.2], [-1.45, -2.32, 9.94], [-2.91, -4.65, 9.98], [-3.06, -3.43, 10.75], [-7.29, 3.43, 10.75], [-2.43, -1.23, 11.36], [-7.91, 1.23, 11.36], [-4.04, -2.33, 12.15], [-7.76, 0.0, 12.15], [-3.76, -0.4, 12.93], [-6.58, 0.4, 12.93], [-7.72, 2.72, 13.55], [-2.63, -2.72, 13.55], [-2.91, -4.65, 14.34], [-8.89, 2.33, 14.34], [-1.61, -1.09, 15.12], [-8.74, 1.09, 15.12], [-6.15, 1.09, 15.75], [-4.2, -1.09, 15.75], [-7.76, 0.0, 16.53], [-4.04, -2.33, 16.53], [-7.48, 1.93, 17.32], [-2.87, -1.93, 17.32], [-9.17, 0.4, 17.94], [-1.18, -0.4, 17.94], [-8.89, 2.33, 18.72], [-2.91, -4.65, 18.72], [-3.06, -3.42, 19.5], [-7.28, 3.42, 19.52], [-2.42, -1.23, 20.13], [-7.93, 1.23, 20.17], [-4.02, -2.33, 20.9], [-7.78, -0.01, 20.95], [-3.74, -0.41, 21.72], [-6.61, 0.4, 21.75], [-7.66, 2.71, 22.42], [-2.62, -2.72, 22.36], [-2.97, -4.67, 23.09], [-1.45, -2.35, 23.14], [-1.64, -1.09, 23.92], [-8.74, 1.01, 23.91], [-7.1, -8.26, 6.86], [-6.14, 3.6, 6.85], [-2.59, 0.0, 7.85], [-6.3, 2.32, 7.59], [-8.19, -7.25, 8.48], [-5.07, 2.61, 8.49], [-3.98, 0.38, 9.19], [-9.28, -5.02, 9.2], [-9.54, -6.98, 9.94], [-5.17, 0.0, 9.98], [-5.32, 1.22, 10.75], [-7.93, -5.88, 10.75], [-10.52, -5.88, 11.36], [-2.74, 1.23, 11.36], [-6.31, 2.33, 12.15], [-2.59, 0.0, 12.15], [-11.84, -5.05, 12.93], [-1.41, 0.4, 12.93], [-8.36, -6.58, 13.55], [-4.89, 1.93, 13.55], [-5.17, 0.0, 14.34], [-3.72, 2.33, 14.34], [-9.69, -5.75, 15.12], [-3.56, 1.09, 15.12], [-6.79, -8.21, 15.75], [-6.46, 3.56, 15.75], [-2.59, 0.0, 16.53], [-6.31, 2.33, 16.53], [-8.13, -7.38, 17.32], [-5.13, 2.72, 17.32], [-4.0, 0.4, 17.94], [-9.26, -5.05, 17.94], [-3.72, 2.33, 18.72], [-5.17, 0.0, 18.72], [-5.33, 1.23, 19.52], [-7.94, -5.88, 19.49], [-10.49, -5.9, 20.17], [-2.77, 1.22, 20.13], [-6.3, 2.32, 20.93], [-2.59, -0.0, 20.92], [-11.81, -5.08, 21.75], [-1.45, 0.41, 21.71], [-8.38, -6.58, 22.35], [-4.94, 1.94, 22.43], [-5.16, -0.05, 23.07], [-3.71, 2.33, 23.15], [-9.64, -5.74, 23.97], [-3.53, 1.09, 23.92], [-9.36, -3.61, 6.86], [-6.79, -5.7, 6.85], [-10.67, -4.65, 7.85], [-6.95, -6.98, 7.59], [-10.46, -2.6, 8.48], [-5.72, -6.69, 8.49], [-12.07, -4.28, 9.19], [-4.1, -5.02, 9.2], [-4.36, -6.98, 9.94], [-5.82, -9.3, 9.98], [-5.97, -8.08, 10.75], [-10.19, -1.22, 10.75], [-5.34, -5.88, 11.36], [-10.82, -3.43, 11.36], [-6.95, -6.98, 12.15], [-10.67, -4.65, 12.15], [-6.67, -5.05, 12.93], [-9.49, -4.25, 12.93], [-10.63, -1.93, 13.55], [-5.54, -7.38, 13.55], [0.0, 0.0, 14.34], [-11.8, -2.33, 14.34], [-4.52, -5.75, 15.12], [-11.65, -3.56, 15.12], [-9.06, -3.56, 15.75], [-7.11, -5.75, 15.75], [-10.67, -4.65, 16.53], [-6.95, -6.98, 16.53], [-10.39, -2.72, 17.32], [-5.78, -6.58, 17.32], [-12.08, -4.25, 17.94], [-4.08, -5.05, 17.94], [-11.8, -2.33, 18.72], [0.0, 0.0, 18.72], [-5.98, -8.07, 19.5], [-10.19, -1.23, 19.51], [-5.36, -5.87, 20.1], [-10.82, -3.44, 20.16], [-6.99, -6.96, 20.89], [-10.63, -4.65, 20.96], [-6.69, -5.04, 21.66], [-9.47, -4.25, 21.76], [-10.63, -1.93, 22.33], [-5.59, -7.37, 22.21], [-5.83, -9.26, 23.03], [-4.46, -6.89, 23.02], [-4.72, -5.63, 23.66], [-11.8, -3.46, 23.82], [-6.16, 2.37, 36.16], [-7.11, -6.54, 36.38], [-10.18, -4.98, 36.23], [-8.15, -4.83, 34.5], [-6.97, 4.06, 34.45], [-4.15, 2.55, 34.52], [-6.13, 2.38, 32.68], [-7.37, -6.52, 32.71], [-10.15, -5.0, 32.71], [-8.16, -4.83, 30.95], [-6.97, 4.06, 30.95], [-4.15, 2.55, 30.95], [-6.13, 2.39, 29.2], [-7.32, -6.52, 29.15], [-10.13, -5.01, 29.16], [-8.13, -4.87, 27.39], [-6.99, 4.08, 27.48], [-4.09, 2.53, 27.34], [-6.22, 2.36, 25.89], [-7.14, -6.59, 25.44], [-10.18, -5.21, 25.57], [-12.38, -3.44, 36.16], [-7.52, -3.05, 36.38], [-10.58, -1.49, 36.23], [-8.55, -1.34, 34.5], [-5.76, -6.4, 34.45], [-10.38, -3.26, 34.52], [-12.35, -3.43, 32.68], [-7.77, -3.03, 32.71], [-10.56, -1.51, 32.71], [-8.57, -1.34, 30.95], [-5.75, -6.4, 30.95], [-10.37, -3.26, 30.95], [-12.37, -3.41, 29.19], [-7.7, -3.04, 29.14], [-10.54, -1.49, 29.15], [-8.53, -1.31, 27.39], [-5.77, -6.38, 27.32], [-10.36, -3.27, 27.48], [-12.27, -3.56, 25.71], [-8.88, -3.18, 25.44], [-10.3, -1.27, 25.49], [-5.35, -4.6, 36.16], [-7.92, 0.44, 36.38], [-3.55, -2.66, 36.23], [-8.95, 2.15, 34.5], [-6.16, -2.91, 34.45], [-3.34, -4.42, 34.52], [-5.32, -4.6, 32.68], [-8.18, 0.46, 32.71], [-3.52, -2.67, 32.71], [-8.97, 2.15, 30.95], [-6.16, -2.91, 30.95], [-3.34, -4.42, 30.95], [-5.34, -4.6, 29.15], [-8.21, 0.47, 29.21], [-3.56, -2.68, 29.15], [-8.98, 2.19, 27.4], [-6.29, -2.96, 27.22], [-3.37, -4.42, 27.34], [-5.3, -4.68, 25.41], [-8.09, 0.65, 25.51], [-3.68, -2.72, 25.61], [-5.75, -1.11, 36.16], [-0.89, -0.73, 36.38], [-3.95, 0.83, 36.23], [-1.92, 0.98, 34.5], [-6.57, 0.57, 34.45], [-3.75, -0.93, 34.52], [-5.72, -1.11, 32.68], [-1.14, -0.7, 32.71], [-3.93, 0.82, 32.71], [-1.94, 0.99, 30.95], [-6.56, 0.58, 30.95], [-3.74, -0.94, 30.95], [-5.76, -1.14, 29.18], [-1.16, -0.69, 29.19], [-3.94, 0.79, 29.15], [-1.92, 0.95, 27.34], [-6.64, 0.61, 27.51], [-3.78, -0.95, 27.34], [-5.89, -0.93, 25.72], [-0.97, -0.75, 25.51], [-3.96, 0.79, 25.59]], "largest_force_eV_per_A": 0.032}, "notes_on_the_results": {"warnings": ["Alone, the slab of TaBO₄ has rearranged, moving an atom of O by 1.3 Å. Its bare levels are that slab's, and the work is measured against it."]}, "run_times": ["structure search with the learned potential PET-MAD and D3 (276 atoms): 1,037 s on 16 vCPUs (AMD EPYC).", "r²SCAN+rVV10 potentials and edges of a bulk crystal in our DFT code (12 atoms): 7 s on 16 vCPUs (AMD EPYC).", "HSE06 band edges of a bulk crystal in our DFT code (12 atoms): 8 s on 16 vCPUs (AMD EPYC).", "r²SCAN+rVV10 relaxation of a slab in our DFT code, 3 runs (84 to 276 atoms): 73 to 3,459 s each on 16 vCPUs (Intel Xeon).", "r²SCAN+rVV10 single point of a slab in our DFT code (276 atoms): 352 s on 60 vCPUs (Intel Xeon).", "r²SCAN+rVV10 single point of a slab in our DFT code, 2 runs (84 to 192 atoms): 37 to 241 s each on 16 vCPUs (AMD EPYC, Intel Xeon)."]}